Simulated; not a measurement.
{"series": "Ta clusters on Si(111), with one H on each top Si atom", "what_changes": "the number of atoms", "about": "These values are gathered from the members' own records, and the series may have further members that aren't given here. A pair of members is compared in the methods that have both. The methods disagree on it if two put it in opposite orders, each by more than any stated margin, and it's otherwise too close to tell if one is within that margin. Signs are counted likewise. A percentage is null where the mean size is within the margin. Agreement between methods doesn't show that they're right.", "quantities": [{"quantity": "energy per atom over the bulk metal, in eV", "methods_and_checks": ["Slab DFT in our DFT code, on the lowest flat and heaped clusters that a search with learned potentials and DFT found. Each semilocal method relaxed those, and any hybrid's or VASP's values are single points. A positive binding is a gain. One that breaks or much stretches a bond of the slab counts as reacted, and is used only where no other was found, or where most clusters react. A cluster is heaped if an atom sits on top of others, or stands over 1.2 Å above one and clearly further from the slab, so an upright one counts. Any other is called flat, and can be tilted, puckered or even three-dimensional. Either may be a saddle. This method missed our own marks against measurements. In r²SCAN+rVV10, dimers' binding on metals had a median error of 47% (0.09 eV; always guessing the measured median gives 34%), too strong in 6 of 14, with the right sign in 10 of 11 changes over 0.1 eV. Lone atoms' binding, nearly all on metals, had a median error of 26% (0.53 eV; always guessing the measured median gives 15%), too strong in 21 of 26, with the right sign in 48 of 62 changes over 0.1 eV. Whether the flat cluster of six is the lower gave the observed wetting in 50 of 59 pairs, and wrongly said 'wets' in 9 and 'does not wet' in 0, while guessing that metals alone are wetted gets 50. No nitride, silica or passivated face was among these. The search can miss a form's lowest cluster, and the slab, its mesh or a sheet's cell can be too small. A search of twice the effort from another seed, on 25 random pairs whose surface mostly stays intact, ended over 0.1 eV lower for 8 of 129 structures and as much higher for 1 (by at most 1.2 eV, or 11% of that one's binding against free atoms). It found 6 forms that the first hadn't, and missed 3. With a denser mesh (and a metal one layer thicker) or a wider sheet, the binding per atom of 12 clusters of four against free atoms moved by at most 0.09 eV (2%). Heaped less flat moved by at most 0.11 eV (10% of its mean size), but for one case whose new search missed the lowest heap, by 2.0 eV."], "members": [{"member": "2 atoms", "note": "The surface reacts, and a lower structure may well have been missed.", "r²SCAN+rVV10": 2.79, "PBEsol": 2.48, "rev-vdW-DF2": 2.71}, {"member": "3 atoms", "note": "The surface reacts, and a lower structure may well have been missed.", "r²SCAN+rVV10": 2.1, "PBEsol": 1.87, "rev-vdW-DF2": 2.02}], "agreement": {"margin": 0.04, "all methods": {"on_each_member's_sign": {"agree": 2, "disagree": 0}, "on_each_pair's_order": {"agree": 1, "disagree": 0}}, "PBEsol against r²SCAN+rVV10": {"on_each_member's_sign": {"agree": 2, "disagree": 0}, "on_each_pair's_order": {"agree": 1, "disagree": 0}, "mean_difference": -0.27, "mean_absolute_difference_as_percent_of_the_mean_size": 11.0, "mean_absolute_difference_in_changes_between_members_as_percent_of_their_mean_size": 11.6}, "rev-vdW-DF2 against r²SCAN+rVV10": {"on_each_member's_sign": {"agree": 2, "disagree": 0}, "on_each_pair's_order": {"agree": 1, "disagree": 0}, "mean_difference": -0.08, "mean_absolute_difference_as_percent_of_the_mean_size": 3.3, "mean_absolute_difference_in_changes_between_members_as_percent_of_their_mean_size": 0.0}}}]}